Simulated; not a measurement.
{"material": "P-6m2 MoP(0001) on P-3m1 Ge₂As₂Te₅(0001)", "family": "metals on semiconductors and insulators", "design": {"substrate": "Ge2As2Te5", "film": "MoP", "fit": 1}, "method": "One abrupt interface between two stoichiometric slabs in vacuum, at 0 K, with the film strained to the substrate. Indices are on the axes of each space group's standard setting. Each crystal was relaxed beforehand in r²SCAN+rVV10 in VASP. The learned potential PET-MAD ranked its faces and endings, and with D3 chose the arrangement, and but for magnetic metals and some other magnets set the film's thinning and inner displacements and each slab's far face, which DFT holds as they are. r²SCAN+rVV10 in our DFT code (PAW, 480 eV, dipole correction) relaxed up to 6 Å on each side of the interface, and the same atoms of each slab alone, for up to three pairs of endings. The values are those of the pair with the highest work of separation less the cost of its two cuts, which is the potential's less what the bare slabs gain in DFT. Band edges are those of the unstrained bulk crystals in HSE06, plus any spin–orbit shift from r²SCAN in VASP, lined up by the atoms' potentials in each slab's middle, and followed to the interface along any field there.", "check_against_measurements": {"summary": "The barriers were compared with published measurements on 249 pairs, whatever face was measured and with a pair's two barriers related by its measured gap, and were 0.45 eV off for electrons and 0.53 for holes (root mean square), with the largest misses on wide gaps. Their differences between two substrates under one metal beat predicting none, though for electrons only narrowly without the gaps of over 5 eV, but those between two metals on one substrate didn't: they were 0.44 eV off against 0.38, though 70% of those measured at 0.2 eV or more had the right sign. The works were compared with those of 62 pairs, mostly from liquid drops on ceramics or glass and then raised by 28% (the median by which the solid metals' calculated surface energies exceed their liquids' measured surface tensions), and were 0.76 J/m² too high on average, most of all on nitrides, SiC and diamond, and their differences were worse than predicting none (1.04 against 0.54 J/m²). The dipole is unchecked. Where two metals' barriers were calculated to differ by 0.65 eV or more, the measured difference was typically a third of that, so a ranking of metals is the calculation's, and may not hold in real contacts. The 25 electron barriers that were calculated at 0.6 eV or less, with 1.5 eV or more for holes, were 0.5 eV too low on average. About a fifth of the library was added after this comparison: most of its magnets, ordered alloys and semimetals, every crystal of over 24 atoms, and those with Pr, Nd or a noble gas. Eleven electron barriers with those metals, seven of them Cr's, were then 0.77 eV off, or 0.43 without Cr on BN, which was 2.2 eV too low. Three more were stopped unfinished.", "properties": {"electron barrier": {"bar": "missed, with an error in a change of substrate of 0.63 eV, against a bar of 0.40 and 1.31 for predicting no change", "least_change_taken_as_resolved": "0.65 eV"}, "hole barrier": {"bar": "missed, with an error in a change of substrate of 0.80 eV, against a bar of 0.40 and 1.71 for predicting no change", "least_change_taken_as_resolved": "0.8 eV"}}, "failed": {"a barrier's change between two metals on one substrate": "an error of 0.44 eV, against a bar of 0.40 and 0.38 for predicting no change", "work of separation": "an error in a change of 1.04 J/m², against a bar of 0.45 and 0.54 for predicting no change"}}, "known_limit": "Against measurements of liquid metals on crystals with a gap, this method's works of separation did worse than predicting no change. They are those of ideal, clean faces, and can be many times the measured ones, above all on diamond, SiC and nitrides.", "warnings": ["Spin–orbit coupling may close or invert Ge₂As₂Te₅'s gap, which these edges don't allow for, so they may be out by a few tenths of an eV.", "Nothing tests how far the two crystals would react in time, or whether this interface could be grown. Other faces, endings or oxygen contents can give very different values."], "caution": "Some of these results are doubtful; see the notes after them.", "substrate": {"formula": "Ge2As2Te5", "space_group": "P-3m1", "lattice_lengths_A": [4.111, 4.111, 16.885], "face": "(0001)", "cells_in_the_ending": 1, "outer_planes_before_relaxing": "Te, As at 1.5 Å", "on_the_relaxed_bare_face": "each element's outermost atom lies at a depth of 0.0 Å for Te, 1.5 Å for As and 5.1 Å for Ge", "hse06_gap_eV": 0.45, "r2scan_rvv10_gap_without_spin_orbit_coupling_eV": 0.33, "spin_orbit_coupling_included": true, "bare_ionisation_energy_eV": 4.76, "bare_electron_affinity_eV": 4.31}, "film": {"formula": "MoP", "space_group": "P-6m2", "lattice_lengths_A": [3.229, 3.229, 3.18], "face": "(0001)", "cells_in_the_ending": 1, "outer_planes_before_relaxing": "Mo, P at 1.6 Å", "on_the_relaxed_bare_face": "each element's outermost atom lies at a depth of 0.0 Å for Mo and 1.5 Å for P", "note": "The lattice lengths are the unstrained crystal's, and the bare levels the strained film's.", "bare_work_function_eV": 4.28}, "fit": "7 cells of MoP(0001) on 4 of Ge₂As₂Te₅(0001), with [1-540] along [11-20], in 58.5 Å² and 128 atoms; the film is strained by −3.8% and −3.8% in the plane and +2.3% along its normal", "values": {"electron_barrier_eV": 0.1, "hole_barrier_eV": 0.35, "work_of_separation_J_per_m2": 2.88, "shortest_distance_across_A": 2.44, "interface_dipole_eV": -0.12}, "standard_errors": {"electron_barrier_eV": 0.2, "hole_barrier_eV": 0.2, "interface_dipole_eV": 0.2}, "definitions": {"electron_barrier_eV": "The substrate's conduction edge less the Fermi level.", "hole_barrier_eV": "The Fermi level less the substrate's valence edge.", "work_of_separation_J_per_m2": "The energy to part the interface into two relaxed slabs, with the film still strained.", "shortest_distance_across_A": "The shortest distance between an atom of the substrate and one of the film.", "interface_dipole_eV": "How far joining raises the film's levels against the substrate's, from where a common vacuum level puts them.", "standard_errors": "Rough allowances for tied endings, a field in a slab, charge in r²SCAN's bands or a semimetal's gap on the k-mesh. They aren't statistical, and leave out the method's own error."}, "search": ["the learned potential PET-MAD, with D3's dispersion, relaxed 32 placings of 2 pairs of endings, and has a work of separation of 2.26 J/m² for this one", "Ge₂As₂Te₅ ends, before relaxing and in one cell of its face, in Te, As at 1.5 Å", "MoP ends, before relaxing and in one cell of its face, in Mo, P at 1.6 Å"], "other_endings": [], "bonding": "shortest distance across 2.44 Å (Mo–As, the film's atom first); contacts within 1.17 times their covalent radii and 0.7 Å of both atoms' shortest: Mo–As 5.1 per nm² at 2.44–2.53 Å, Mo–Te 20.5 per nm² at 2.67–2.78 Å", "structure": {"cell_A": [[8.222, 0.0, 0.0], [-4.111, 7.12, 0.0], [0.0, 0.0, 57.6]], "symbols": "Te As Te Ge Te Ge Te As Te Te As Te Ge Te Ge Te As Te Te As Te Ge Te Ge Te As Te Te As Te Ge Te Ge Te As Te Te As Te Ge Te Ge Te As Te Te As Te Ge Te Ge Te As Te Te As Te Ge Te Ge Te As Te Te As Te Ge Te Ge Te As Te P Mo P Mo P Mo P Mo P Mo P Mo P Mo P Mo P Mo P Mo P Mo P Mo P Mo P Mo P Mo P Mo P Mo P Mo P Mo P Mo P Mo P Mo P Mo P Mo P Mo P Mo P Mo P Mo", "substrate_atoms": 72, "positions_from_the_learned_potential_A": [[2.06, 1.19, 6.62], [0.0, 0.0, 8.18], [0.0, 2.37, 10.01], [2.06, 1.19, 11.71], [0.0, 0.0, 13.48], [-0.0, 2.37, 15.26], [2.06, 1.19, 16.96], [0.0, 0.0, 18.82], [-0.0, 2.37, 20.36], [2.06, 1.19, 23.49], [0.0, 0.0, 25.03], [-0.0, 2.37, 26.89], [2.06, 1.19, 28.59], [0.0, 0.0, 30.37], [-0.0, 2.37, 32.14], [2.04, 1.22, 33.84], [4.03, 7.02, 35.55], [0.26, 2.07, 37.47], [0.0, 4.75, 6.62], [-2.05, 3.56, 8.18], [-2.05, 5.94, 10.01], [-0.0, 4.75, 11.71], [-2.06, 3.56, 13.48], [-2.06, 5.93, 15.26], [-0.0, 4.75, 16.96], [-2.06, 3.56, 18.82], [-2.06, 5.93, 20.36], [-0.0, 4.75, 23.49], [-2.06, 3.56, 25.03], [-2.06, 5.93, 26.89], [-0.0, 4.75, 28.59], [-2.06, 3.56, 30.37], [-2.06, 5.93, 32.14], [-0.02, 4.83, 33.89], [6.17, 3.46, 35.58], [-2.16, 5.82, 37.52], [6.17, 1.19, 6.62], [4.11, 0.0, 8.18], [4.12, 2.37, 10.01], [6.17, 1.19, 11.71], [-0.0, 7.12, 13.48], [4.11, 2.37, 15.26], [6.17, 1.19, 16.96], [-0.0, 7.12, 18.82], [4.11, 2.37, 20.36], [6.17, 1.19, 23.49], [-0.0, 7.12, 25.03], [4.11, 2.37, 26.89], [6.17, 1.19, 28.59], [-0.0, 7.12, 30.37], [4.11, 2.37, 32.14], [6.18, 1.19, 33.94], [-0.06, 7.02, 35.59], [4.19, 2.69, 37.4], [4.11, 4.75, 6.62], [2.06, 3.56, 8.18], [2.06, 5.94, 10.01], [4.11, 4.75, 11.71], [2.06, 3.56, 13.48], [2.06, 5.93, 15.26], [4.11, 4.75, 16.96], [2.06, 3.56, 18.82], [2.06, 5.93, 20.36], [4.11, 4.75, 23.49], [2.06, 3.56, 25.03], [2.06, 5.93, 26.89], [4.11, 4.75, 28.59], [2.06, 3.56, 30.37], [2.06, 5.93, 32.14], [4.13, 4.68, 33.94], [2.09, 3.49, 35.69], [1.94, 5.92, 37.13], [5.28, 2.71, 50.98], [4.7, 4.41, 49.32], [5.28, 2.72, 47.72], [4.69, 4.41, 46.07], [5.28, 2.72, 44.44], [4.69, 4.42, 42.83], [5.26, 2.73, 41.16], [4.67, 4.37, 39.57], [2.34, 1.7, 50.98], [1.76, 3.39, 49.32], [2.34, 1.7, 47.72], [1.76, 3.4, 46.07], [2.34, 1.7, 44.44], [1.76, 3.39, 42.82], [2.34, 1.7, 41.12], [1.75, 3.38, 39.63], [0.58, 6.78, 50.98], [4.11, 1.36, 49.32], [0.58, 6.79, 47.72], [4.11, 1.36, 46.07], [0.58, 6.78, 44.44], [4.1, 1.36, 42.85], [0.59, 6.78, 41.2], [4.13, 1.33, 39.69], [7.63, 0.68, 50.98], [-1.18, 2.37, 49.32], [7.63, 0.68, 47.72], [-1.18, 2.38, 46.07], [7.63, 0.69, 44.44], [-1.18, 2.39, 42.84], [7.63, 0.68, 41.14], [-1.2, 2.37, 39.67], [-2.35, 5.77, 50.98], [1.17, 0.34, 49.32], [-2.35, 5.77, 47.72], [1.17, 0.34, 46.07], [-2.36, 5.77, 44.44], [1.17, 0.35, 42.82], [-2.36, 5.77, 41.12], [1.16, 0.4, 39.58], [-0.0, 3.73, 50.98], [-0.59, 5.43, 49.32], [-0.0, 3.73, 47.72], [-0.59, 5.43, 46.07], [-0.0, 3.73, 44.44], [-0.6, 5.42, 42.84], [-0.0, 3.73, 41.13], [-0.55, 5.46, 39.67], [2.93, 4.75, 50.98], [2.35, 6.44, 49.32], [2.93, 4.75, 47.72], [2.34, 6.45, 46.07], [2.93, 4.75, 44.44], [2.36, 6.45, 42.85], [2.94, 4.76, 41.12], [2.29, 6.45, 39.68]], "relaxed_positions_A": [[2.06, 1.19, 6.62], [0.0, 0.0, 8.18], [0.0, 2.37, 10.01], [2.06, 1.19, 11.71], [0.0, 0.0, 13.48], [0.0, 2.37, 15.26], [2.06, 1.19, 16.96], [0.0, 0.0, 18.82], [0.0, 2.37, 20.36], [2.06, 1.19, 23.49], [0.0, 0.0, 25.03], [0.0, 2.37, 26.89], [2.06, 1.19, 28.59], [0.0, 0.0, 30.37], [0.0, 2.37, 32.14], [2.06, 1.16, 33.7], [3.04, 6.75, 35.65], [0.31, 2.39, 37.89], [0.0, 4.75, 6.62], [-2.05, 3.56, 8.18], [-2.05, 5.94, 10.01], [0.0, 4.75, 11.71], [-2.06, 3.56, 13.48], [-2.06, 5.93, 15.26], [0.0, 4.75, 16.96], [-2.06, 3.56, 18.82], [-2.06, 5.93, 20.36], [0.0, 4.75, 23.49], [-2.06, 3.56, 25.03], [-2.06, 5.93, 26.89], [0.0, 4.75, 28.59], [-2.06, 3.56, 30.37], [-2.06, 5.93, 32.14], [0.0, 4.59, 33.91], [6.13, 3.89, 35.39], [-2.55, 6.21, 37.99], [6.17, 1.19, 6.62], [4.11, 0.0, 8.18], [4.12, 2.37, 10.01], [6.17, 1.19, 11.71], [0.0, 7.12, 13.48], [4.11, 2.37, 15.26], [6.17, 1.19, 16.96], [0.0, 7.12, 18.82], [4.11, 2.37, 20.36], [6.17, 1.19, 23.49], [0.0, 7.12, 25.03], [4.11, 2.37, 26.89], [6.17, 1.19, 28.59], [0.0, 7.12, 30.37], [4.11, 2.37, 32.14], [6.23, 1.14, 33.72], [0.64, 6.38, 35.89], [3.33, 3.61, 37.9], [4.11, 4.75, 6.62], [2.06, 3.56, 8.18], [2.06, 5.94, 10.01], [4.11, 4.75, 11.71], [2.06, 3.56, 13.48], [2.06, 5.93, 15.26], [4.11, 4.75, 16.96], [2.06, 3.56, 18.82], [2.06, 5.93, 20.36], [4.11, 4.75, 23.49], [2.06, 3.56, 25.03], [2.06, 5.93, 26.89], [4.11, 4.75, 28.59], [2.06, 3.56, 30.37], [2.06, 5.93, 32.14], [4.11, 4.65, 33.98], [0.74, 5.56, 38.22], [1.47, 8.5, 37.89], [4.99, 3.14, 51.38], [4.41, 4.83, 49.72], [4.99, 3.14, 48.11], [4.4, 4.84, 46.47], [5.0, 3.14, 44.84], [4.39, 4.83, 43.23], [5.02, 3.17, 41.54], [4.4, 4.86, 40.0], [2.05, 2.12, 51.38], [1.47, 3.81, 49.72], [2.05, 2.12, 48.11], [1.47, 3.82, 46.47], [2.06, 2.12, 44.84], [1.47, 3.82, 43.21], [2.07, 2.12, 41.56], [1.47, 3.84, 39.9], [0.29, 7.2, 51.38], [3.82, 1.78, 49.72], [0.29, 7.21, 48.11], [3.82, 1.78, 46.47], [0.28, 7.21, 44.84], [3.82, 1.79, 43.22], [0.27, 7.23, 41.56], [3.88, 1.9, 39.99], [7.34, 1.1, 51.38], [-1.47, 2.8, 49.72], [7.34, 1.1, 48.11], [-1.47, 2.8, 46.47], [7.33, 1.1, 44.85], [-1.48, 2.79, 43.22], [7.35, 1.08, 41.56], [-1.4, 2.69, 40.01], [-2.64, 6.19, 51.38], [0.88, 0.76, 49.72], [-2.64, 6.19, 48.11], [0.88, 0.77, 46.47], [-2.65, 6.19, 44.85], [0.88, 0.78, 43.23], [-2.64, 6.21, 41.62], [0.88, 0.8, 40.0], [-0.29, 4.15, 51.38], [-0.88, 5.85, 49.72], [-0.3, 4.16, 48.11], [-0.88, 5.85, 46.47], [-0.3, 4.15, 44.84], [-0.88, 5.84, 43.23], [-0.3, 4.13, 41.57], [-0.87, 5.82, 40.05], [2.64, 5.17, 51.38], [2.06, 6.87, 49.72], [2.64, 5.17, 48.11], [2.05, 6.87, 46.47], [2.64, 5.18, 44.84], [2.04, 6.87, 43.22], [2.65, 5.19, 41.56], [1.94, 6.89, 40.01]], "largest_force_eV_per_A": 0.044}, "notes_on_the_results": {"warnings": ["The Fermi level has reached r²SCAN's own conduction band, whose carriers hold it back, so the barriers are less sure. The edges are read just behind the relaxed atoms.", "The joined cell has rearranged, moving an atom of As in Ge₂As₂Te₅ by 3.5 Å, and another search could end elsewhere.", "The crystals have begun to react or mix, and the values include that. These atoms have lost at least half of their shortest bonds to their own crystal, and are bonded to the other: 2 Te of Ge₂As₂Te₅ (from As to Mo)."]}, "run_times": ["structure search with the learned potential PET-MAD and D3 (128 atoms): 160 s on 16 vCPUs (AMD EPYC).", "r²SCAN+rVV10 potentials and edges of a bulk crystal in our DFT code (9 atoms): 10 s on 16 vCPUs (Intel Xeon).", "HSE06 band edges of a bulk crystal in our DFT code (9 atoms): 16 s on 16 vCPUs (Intel Xeon).", "r²SCAN+rVV10 relaxation of a slab in our DFT code, 4 runs (56 to 128 atoms): 27 to 1,315 s each on 16 vCPUs (AMD EPYC, Intel Xeon).", "r²SCAN+rVV10 single point of a slab in our DFT code (128 atoms): 673 s on 60 vCPUs (Intel Xeon).", "r²SCAN+rVV10 single point of a slab in our DFT code, 2 runs (56 to 72 atoms): 70 to 156 s each on 16 vCPUs (AMD EPYC)."]}